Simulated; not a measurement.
{"film": "amorphous Ga–Zn oxide (Ga:Zn = 2:1)", "defect": "an oxygen vacancy", "series": "Oxygen vacancies in amorphous Ga–Zn oxide (Ga:Zn = 2:1), from site to site", "method": "Plane-wave PAW DFT in our DFT code, at the one k-point (¼, ¼, ¼) and at the film's own fixed lattice. r²SCAN found the structures, with the middle of a smooth cutoff at 330 eV in the searches and then at 540 eV. HSE06, DD-PBE0 and HISS are single points at those structures, at 510 eV. DD-PBE0 has 1/ε∞ = 0.313 of exact exchange, by the film's calculated ε∞, and HISS is a double range-separated hybrid. An even number of electrons was relaxed without spin, and then tested for a lower magnetic state in r²SCAN, but in the hybrids only at saddles with a narrow gap. \"HSE06, relaxed\" is no single point, but has each structure converged again in HSE06. At each charge DFT relaxed starting structures about the site, and for a full shell that stayed there a learned potential proposed more. The lowest form at the site was taken, which needn't be the lowest in the cell. Where hops were searched, it then settled, step by step, into any lower minimum that it reaches with its electrons kept, either over less than 0.2 eV or, if that minimum is no hop away, by a way no higher than its lowest hop. Values are for the settled form unless they say otherwise. A vacancy lies at that O site of the perfect film which is left over when all O are matched to those by the least movement, so it can move while trapped electrons stay on some of the same metals. An ionised one often settles at another site, and its main level then includes that move. Annealing, which wasn't done, would let an ionised one find lower sites and the glass close up further about it, and so raise its levels. A hop moves an O or H by over 1.5 Å to another site, or changes what an H is bonded to. It keeps any trapped electrons at every minimum and saddle on its way, and in r²SCAN has a barrier back of at least 0.15 eV. Its barrier is r²SCAN's highest saddle over the start, with no zero-point energy or correction for images. Where it has several, those within 0.1 eV of that one were tested too, and some lower ones, as where its prefactor is large. Its rate adds the waiting time over any of them that lengthens the wait by a quarter or more in some method. An untested one may still be the slowest. A rate is along that one way, and counts no time in any minimum but the start. A hop's end may fall further. A single hop may be undone, so these aren't the activation energies of diffusion. Climbing-image nudged elastic bands (NEBs) ran towards the likeliest neighbouring minima. A saddle was sought at each hump, and any that converged was relaxed down both sides, until saddles, or NEBs with no hump, joined the two ends, or a few rounds had run. The lowest hops found are given, with each sort of end in turn. Rates are from harmonic transition-state theory with quantum modes and no thermal expansion, times Skodje and Truhlar's tunnelling factor for a parabolic barrier. A prefactor is one saddle's rate divided by exp(−barrier/kT), so it includes the zero-point energy, which the barrier leaves out. Every method's rate has r²SCAN's prefactor, in which any other mode within 15 cm⁻¹ of zero counts as 15. The modes are the whole cell's, at the lower cutoff. Structures and charges are r²SCAN's. In, Ga and Zn count as bonded to O within 2.65, 2.35 and 2.5 Å, and to H within 2.45, 2.2 and 2.25. A bond to O is broken or made if it passes that by 0.15 Å on both sides. Coordinates are in Å from the O, the vacant site, the H or the middle of two H.", "film's_making": "The film is modelled by 8 cubic, periodic and stoichiometric cells of 168 atoms, with no surface and no hydrogen of their own. A learned potential cooled each from a melt, at 10 K/ps from 1,900 to 700 K, at no pressure. r²SCAN relaxed the cells to zero pressure, though a cube keeps a shear stress of about 1 GPa, and aged them: it put a vacancy (neutral, and +2) or a proton at each O, or a hydride beside each metal atom, relaxed, undid that and relaxed again, and kept any form that was over 0.04 eV lower with no O–O or metal–metal bond. A wider search can still find lower ones. A sputtered or ALD film isn't made so, and its structure may differ.", "known_errors": "At 34 sites r²SCAN's search was repeated with twice the effort and another seed. Of their 50 lowest barriers, 37 stayed within 0.05 eV. The rest moved by a median of 24%, and three several-fold, mostly as the defect began in another form. At the full cutoff and with opposite finite differences, 12 hops' r²SCAN prefactors moved by 0.08 of a decade (root mean square; 20%), but the harmonic approximation itself wasn't tested. Converged again in cells eight times as large, in r²SCAN at the lower cutoff, 61 barriers moved by 0.10 eV (root mean square; 12% of their mean), and most where the defect rearranges the film widely. Nine more had saddles whose filled level lay over r²SCAN's conduction edge or within 0.3 eV of it, and at least four of those ionised. Even with their electrons kept at the defect, the nine fell by 25% on average (17% in HSE06 at those structures), and two by over 75%. At the same structures, 31 r²SCAN barriers differed in VASP by 0.05 eV (root mean square; 6%). Against the RPA at the same structures, 36 barriers of defects with H were on average 12% lower in r²SCAN, and 7 to 8% in HSE06 and DD-PBE0, while HISS's scattered by 12%. For 24 of bare vacancies, the root mean square difference was 5% in HSE06 and DD-PBE0, 10% in r²SCAN and 14% in HISS. ", "lab_check": "We found no measured barrier or rate that is known to be this defect's, so these values are unchecked. Models of films' anneals and transistors' drift that were built on like calculations have missed their tests against measurements.", "cell": {"atoms": "Ga48 Zn24 O96", "side_Å": 12.69, "film's_density_g/cm³": 5.08}, "site": "cell 3, site 103 (Ga2Zn), an O that was chosen at random, apart from its cell's others", "charges": [{"charge": "+2", "start": {"vacant_O_site_in_the_perfect_film": {"its_metals_(and_how_many_O_each_has)": "Ga at 1.83 Å (4 O), Ga at 1.85 Å (5 O), Zn at 2.13 Å (6 O)", "Bader_charge_e": -1.33, "electron's_potential_energy_over_the_mean_at_O_eV": 0.28}}, "search": "12 relaxations at neighbouring places, 20 NEBs and 23 saddles", "hops": [{"hop": "the vacancy moves", "saddles_on_the_way": 3, "at_the_highest": "a rearrangement on the way", "film's_change": {"furthest_move": "O by 2.27 Å", "move_over_0.5_Å": "8 O, 3 Ga and 3 Zn", "bonds_broken": "4 Ga–O and 4 Zn–O", "bonds_made": "3 Ga–O and 2 Zn–O"}, "saddle": {"its_unstable_mode_moves_most": "O", "moving_O's_metals": "Ga at 1.79 Å (4 O), Ga at 1.80 Å (4 O)", "atoms_within_3.5_Å_of_the_moving_O_xyz": "O 0.00 0.00 0.00; Ga 0.21 -0.70 1.63; Ga -1.20 1.13 -0.73; O -2.28 1.59 0.71; Zn 0.26 -1.89 -2.23; O 1.59 -1.96 1.57; O -0.45 2.72 -1.43; O -1.90 0.89 -2.43; O 0.65 -3.05 -0.80; O 0.54 -0.26 -3.18; O -1.18 -1.44 2.66; O 2.80 -0.77 -1.83; O 3.26 0.36 1.05; O 1.25 0.06 3.22; O 2.49 2.04 -1.35; Zn 2.41 -2.51 -0.34", "imaginary_wavenumber_cm⁻¹": 36}, "end": {"metals_about_the_emptied_site": "Ga2Zn"}, "end_over_the_start_eV": {"r²SCAN": 0.04, "HSE06": 0.05, "DD-PBE0": 0.04, "HISS": 0.03, "HSE06, relaxed": 0.05}, "barrier_eV": {"r²SCAN": 0.22, "HSE06": 0.23, "DD-PBE0": 0.27, "HISS": 0.34, "HSE06, relaxed": 0.23}, "barrier's_range_across_methods": {"eV": 0.12, "percent_of_their_mean": 46}, "zero-point_change_eV": -0.02, "other_saddles_that_slow_it": [{"over_r²SCAN's_highest_eV": {"r²SCAN": -0.01, "HSE06": -0.03, "DD-PBE0": -0.06, "HISS": -0.11}, "imaginary_wavenumber_cm⁻¹": 64, "zero-point_change_eV": 0.0, "prefactor_THz": {"100 °C": 3.3, "250 °C": 3.4, "400 °C": 3.4}}], "rates": {"100 °C": {"prefactor_THz": 7.0, "log10_of_the_rate_per_second": {"r²SCAN": 9.5, "HSE06": 9.5, "DD-PBE0": 9.0, "HISS": 8.2, "HSE06, relaxed": 9.5}, "range_in_decades": 1.3}, "250 °C": {"prefactor_THz": 6.4, "log10_of_the_rate_per_second": {"r²SCAN": 10.3, "HSE06": 10.3, "DD-PBE0": 10.0, "HISS": 9.5, "HSE06, relaxed": 10.3}, "range_in_decades": 0.8}, "400 °C": {"prefactor_THz": 6.1, "log10_of_the_rate_per_second": {"r²SCAN": 10.8, "HSE06": 10.7, "DD-PBE0": 10.5, "HISS": 10.1, "HSE06, relaxed": 10.8}, "range_in_decades": 0.6}}, "notes": ["Its rates count the other saddle given too, while the barrier and the prefactor beside them are those of r²SCAN's highest alone. A height over it is from single points at both saddles, as the search left them, with spin tested only at a narrow gap. Relaxed HSE06 takes HSE06's."]}, {"hop": "the vacancy moves", "saddles_on_the_way": 1, "film's_change": {"furthest_move": "O by 2.62 Å", "move_over_0.5_Å": "6 O, 4 Ga and 3 Zn", "bonds_broken": "4 Ga–O and 4 Zn–O", "bonds_made": "3 Ga–O and 2 Zn–O"}, "saddle": {"its_unstable_mode_moves_most": "O", "moving_O's_metals": "Ga at 1.82 Å (5 O), Zn at 1.85 Å (5 O), Zn at 2.03 Å (4 O)", "atoms_within_3.5_Å_of_the_moving_O_xyz": "O 0.00 0.00 0.00; Ga -1.16 1.41 -0.09; Zn 1.25 0.09 -1.37; Zn 0.01 -0.10 2.02; O -1.47 1.07 1.73; O -0.19 2.03 -1.74; O 0.52 -1.99 1.99; O 2.22 -1.64 -0.99; Ga 1.48 -2.60 0.45", "imaginary_wavenumber_cm⁻¹": 45}, "end": {"metals_about_the_emptied_site": "Ga2Zn2"}, "end_over_the_start_eV": {"r²SCAN": -0.54, "HSE06": -0.55, "DD-PBE0": -0.56, "HISS": -0.6, "HSE06, relaxed": -0.56}, "barrier_eV": {"r²SCAN": 0.5, "HSE06": 0.52, "DD-PBE0": 0.52, "HISS": 0.55}, "barrier's_range_across_methods": {"eV": 0.05, "percent_of_their_mean": 9}, "zero-point_change_eV": -0.01, "rates": {"100 °C": {"prefactor_THz": 10.0, "log10_of_the_rate_per_second": {"r²SCAN": 6.2, "HSE06": 5.9, "DD-PBE0": 6.0, "HISS": 5.6}, "range_in_decades": 0.7}, "250 °C": {"prefactor_THz": 11.0, "log10_of_the_rate_per_second": {"r²SCAN": 8.2, "HSE06": 8.0, "DD-PBE0": 8.0, "HISS": 7.7}, "range_in_decades": 0.5}, "400 °C": {"prefactor_THz": 11.0, "log10_of_the_rate_per_second": {"r²SCAN": 9.3, "HSE06": 9.1, "DD-PBE0": 9.2, "HISS": 8.9}, "range_in_decades": 0.4}}, "notes": ["At the saddle, a run in relaxed HSE06 failed."]}, {"hop": "the vacancy moves", "saddles_on_the_way": 1, "film's_change": {"furthest_move": "O by 3.19 Å", "move_over_0.5_Å": "7 O, 4 Ga and 1 Zn", "bonds_broken": "3 Ga–O and 3 Zn–O", "bonds_made": "3 Ga–O and 1 Zn–O"}, "saddle": {"its_unstable_mode_moves_most": "Ga", "moving_O's_metals": "Ga at 1.80 Å (4 O), Zn at 2.13 Å (5 O), Ga at 2.14 Å (5 O)", "atoms_within_3.5_Å_of_the_moving_O_xyz": "O 0.00 0.00 0.00; Ga -1.37 -1.05 -0.52; Zn 0.99 1.72 -0.78; Ga 1.76 -0.28 1.19; O 2.47 0.34 -0.46; O 0.59 0.10 2.65; O -2.21 -0.43 -2.04; O 0.65 2.81 0.97; O -2.56 -1.42 0.96; O -0.74 -2.71 -1.35; Zn -1.14 -0.88 2.92; Zn 0.01 1.98 2.71; Ga 2.68 -0.51 -2.11; O 2.21 -1.95 1.82", "imaginary_wavenumber_cm⁻¹": 33}, "end": {"metals_about_the_emptied_site": "Ga2Zn"}, "end_over_the_start_eV": {"r²SCAN": -0.38, "HSE06": -0.31, "DD-PBE0": -0.28, "HISS": -0.27, "HSE06, relaxed": -0.3}, "barrier_eV": {"r²SCAN": 0.58, "HSE06": 0.67, "DD-PBE0": 0.74, "HISS": 0.86}, "barrier's_range_across_methods": {"eV": 0.29, "percent_of_their_mean": 40}, "zero-point_change_eV": -0.08, "rates": {"100 °C": {"prefactor_THz": 91.0, "log10_of_the_rate_per_second": {"r²SCAN": 6.2, "HSE06": 4.9, "DD-PBE0": 4.0, "HISS": 2.3}, "range_in_decades": 3.9}, "250 °C": {"prefactor_THz": 68.0, "log10_of_the_rate_per_second": {"r²SCAN": 8.3, "HSE06": 7.3, "DD-PBE0": 6.7, "HISS": 5.5}, "range_in_decades": 2.8}, "400 °C": {"prefactor_THz": 60.0, "log10_of_the_rate_per_second": {"r²SCAN": 9.5, "HSE06": 8.7, "DD-PBE0": 8.2, "HISS": 7.3}, "range_in_decades": 2.2}}, "notes": ["At the saddle, a run in relaxed HSE06 failed."]}]}, {"charge": "0", "start": {"vacant_O_site_in_the_perfect_film": {"its_metals_(and_how_many_O_each_has)": "Ga at 1.83 Å (4 O), Ga at 1.85 Å (5 O), Zn at 2.13 Å (6 O)", "Bader_charge_e": -1.33, "electron's_potential_energy_over_the_mean_at_O_eV": 0.28}, "trapped_electrons": {"in_a_bond_whose_level_is_mixed_with_r²SCAN's_highest_valence_state,_or_lies_under_it": "Ga with 3 O (and gains 0.59 e), Ga with 4 O (and gains 0.68 e)", "closest_of_those_metals": "Ga–Ga at 2.62 Å, against 3.48 in the perfect film"}}, "search": "13 relaxations at neighbouring places, 11 NEBs and 12 saddles", "ionising": "It can give electrons to the conduction band. In r²SCAN the lowest such way found has its top 1.41 eV over the start. That is only an upper bound, and has no rate, since the band lies well over its true edge at this k-point. That way is lower than any hop that was found at this charge, so in r²SCAN it would probably ionise first.", "hops": [{"hop": "the vacancy moves", "saddles_on_the_way": 1, "film's_change": {"furthest_move": "O by 3.00 Å", "move_over_0.5_Å": "1 O, 1 Ga and 1 Zn", "bonds_broken": "1 Ga–O and 1 Zn–O", "bonds_made": "1 Ga–O and 1 Zn–O"}, "saddle": {"its_unstable_mode_moves_most": "O", "moving_O's_metals": "Ga at 1.84 Å (4 O), Zn at 2.02 Å (4 O), Ga at 2.35 Å (4 O)", "atoms_within_3.5_Å_of_the_moving_O_xyz": "O 0.00 0.00 0.00; Ga 0.58 1.15 -1.31; Zn 1.58 0.20 1.25; Ga 0.15 -1.83 -1.47; Ga -0.71 1.62 1.77; O 2.41 1.16 -0.37; O -0.89 2.24 -1.57; O 2.20 -1.70 1.18; O -0.97 -2.92 -0.39; O -1.30 -1.87 2.16; Zn 0.51 -2.66 1.68; O -2.24 -0.28 -2.42; O -2.34 0.83 2.35; Ga -2.53 1.49 -1.89", "imaginary_wavenumber_cm⁻¹": 419}, "end": {"trapped_electrons": {"of_the_highest_filled_level": "Ga with 3 O has 18% (and gains 0.77 e), Zn with 3 O has 14% (and gains 0.40 e)", "closest_of_those_metals": "Ga–Zn at 2.51 Å, against 3.29 in the perfect film"}, "metals_about_the_emptied_site": "Ga2Zn"}, "end_over_the_start_eV": {"r²SCAN": -0.09, "HSE06": -0.06, "DD-PBE0": -0.05, "HISS": -0.03, "HSE06, relaxed": -0.06}, "barrier_eV": {"r²SCAN": 2.6, "HSE06": 2.86, "DD-PBE0": 3.07, "HISS": 3.37, "HSE06, relaxed": 2.86}, "barrier's_range_across_methods": {"eV": 0.77, "percent_of_their_mean": 26}, "zero-point_change_eV": -0.07, "rates": {"100 °C": {"prefactor_THz": 160.0, "log10_of_the_rate_per_second": {"r²SCAN": -20.9, "HSE06": -24.4, "DD-PBE0": -27.3, "HISS": -31.3, "HSE06, relaxed": -24.4}, "range_in_decades": 10.4}, "250 °C": {"prefactor_THz": 120.0, "log10_of_the_rate_per_second": {"r²SCAN": -11.0, "HSE06": -13.5, "DD-PBE0": -15.5, "HISS": -18.4, "HSE06, relaxed": -13.5}, "range_in_decades": 7.4}, "400 °C": {"prefactor_THz": 100.0, "log10_of_the_rate_per_second": {"r²SCAN": -5.4, "HSE06": -7.4, "DD-PBE0": -9.0, "HISS": -11.2, "HSE06, relaxed": -7.4}, "range_in_decades": 5.7}}, "notes": ["At the saddle, in DD-PBE0 and HISS, two electrons are unpaired, though the structure was found without spin."]}]}], "note_on_the_runs": "A run of rough relaxations has up to four, with the time of all and the steps of the longest.", "run_times": ["rough r²SCAN relaxations of a search, in our DFT code, 7 runs (167 atoms): 180 to 3,106 s each on 4 vCPUs (AMD EPYC, Intel Xeon).", "rough r²SCAN bands, with their saddles and descents, in our DFT code, 31 runs (167 atoms): 201 to 4,118 s each on 4 vCPUs (AMD EPYC, Intel Xeon).", "r²SCAN saddle search and single point, in our DFT code, 5 runs (167 atoms): 215 to 652 s each on 8 vCPUs (AMD EPYC, Intel Xeon).", "single points in HSE06, DD-PBE0, HISS, with the search for lower states, in our DFT code, 8 runs (167 atoms): 39 to 214 s each on one H100.", "HSE06 saddle search and single point, in our DFT code, 2 runs (167 atoms): 31 to 34 s each on one H100.", "r²SCAN relaxation and single point, in our DFT code, 4 runs (167 atoms): 144 to 311 s each on 8 vCPUs (AMD EPYC, Intel Xeon).", "HSE06 relaxation and single point, in our DFT code, 4 runs (167 atoms): 22 to 32 s each on one H100.", "the whole cell's rough r²SCAN force constants, by finite differences, in our DFT code, 8 runs (167 atoms): 161 to 210 s each on one H100.", "single points in r²SCAN, HSE06, DD-PBE0, HISS, with the search for lower states, in our DFT code, 3 runs (167 atoms): 44 to 66 s each on one H100."]}